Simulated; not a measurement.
{"material": "AlN with La on 41.7% of the cation sites, stress-free", "wanted": "its permittivity, stiffness and piezoelectric constants", "series": ["AlN with 20 X on cation sites, in a cell of 48 formula units, stress-free: the element X changes", "AlN with n La on cation sites, in a cell of 48 formula units, stress-free: the number n changes"], "method": "Plane-wave PAW DFT, at 0 K, in a neutral periodic cell of 48 formula units, Al28La20N48, with a smooth cutoff centred at 570 eV. Structures were searched with the learned potential PET-MAD, and relaxed on the forces of r²SCAN+rVV10. The cations are in one fixed quasi-random arrangement. The cell's a and c are relaxed, and it keeps its hexagonal shape.", "phases": {"wurtzite": {"not_found": "It stayed polar, but distorted past our own limit of 0.40 Å rms. It ended with a mean buckling of 0.58 Å, 2 columns flat, and its atoms 0.47 Å rms sideways from their sites."}}, "run_times": ["one phase's search with PET-MAD, and its r²SCAN+rVV10 relaxations (96 atoms): 671 s on 4 vCPUs (AMD EPYC).", "one phase's search with PET-MAD, and its r²SCAN+rVV10 relaxations (96 atoms): 471 s on 8 vCPUs (AMD EPYC)."]}